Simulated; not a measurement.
{"material": "I4₁/amd GdVO₄(110) on Fm-3m BaSe(100)", "family": "junctions of semiconductors and insulators", "design": {"substrate": "BaSe", "film": "GdVO4", "fit": 1}, "method": "One abrupt interface between two stoichiometric slabs in vacuum, at 0 K, with the film strained to the substrate. Indices are on the axes of each space group's standard setting. Each crystal was relaxed beforehand in r²SCAN+rVV10 in VASP. The learned potential PET-MAD ranked its faces and endings, and with D3 chose the arrangement, and but for magnetic metals and some other magnets set the film's thinning and inner displacements and each slab's far face, which DFT holds as they are. r²SCAN+rVV10 in our DFT code (PAW, 480 eV, dipole correction) relaxed up to 6 Å on each side of the interface, and the same atoms of each slab alone, for up to three pairs of endings. The values are those of the pair with the highest work of separation less the cost of its two cuts, which is the potential's less what the bare slabs gain in DFT. Band edges are those of the unstrained bulk crystals in HSE06, plus any spin–orbit shift from r²SCAN in VASP, lined up by the atoms' potentials in each slab's middle, and followed to the interface along any field there.", "check_against_measurements": {"summary": "The valence offsets were compared with published measurements on 103 pairs, whatever face was measured, and the conduction offsets on 40, many of them derived from measured gaps. They were 0.91 and 0.93 eV off (root mean square). Half of the valence offsets were within 0.38 eV, but 19 missed by over 1 eV, and the worst by 3.9 eV. Sorted afterwards, those with a face that is said to be made neutral by a partly filled plane, or with a warning of a field, did no better than predicting no change, and those with a gap of over 6 eV were about 1.2 eV off. The work and the dipole are unchecked. About a fifth of the library was added after this comparison: most of its magnets, ordered alloys and semimetals, every crystal of over 24 atoms, and those with Pr, Nd or a noble gas.", "properties": {"valence offset": {"bar": "missed, with a mean error in a change of 0.92 eV, against a bar of 0.35 and 1.76 for predicting no change", "least_change_taken_as_resolved": "0.95 eV"}, "conduction offset": {"bar": "missed, with a mean error in a change of 0.70 eV, against a bar of 0.35 and 1.42 for predicting no change", "least_change_taken_as_resolved": "0.95 eV"}}}, "known_limit": "Where our DFT code holds a lanthanide's 4f shell in the core, it uses pslibrary's PAW files with an added f projector. That projector was set by agreement with VASP, so a repeat in VASP isn't wholly independent. Our DFT code often warns that a k-mesh, which is shifted off Γ, lacks the crystal's symmetry. For 107 bulk crystals with that warning, the HSE06 gaps were within 0.1 eV of VASP's. Its effect on the slabs is untested.", "warnings": ["The 4f electrons of Gd are held in the core, as for a trivalent atom, by pslibrary's PAW files with an added f projector that was set by agreement with VASP.", "Nothing tests how far the two crystals would react in time, or whether this interface could be grown. Other faces, endings or oxygen contents can give very different values."], "substrate": {"formula": "BaSe", "space_group": "Fm-3m", "lattice_lengths_A": [6.609, 6.609, 6.609], "face": "(100)", "cells_in_the_ending": 1, "outer_planes_before_relaxing": "BaSe, BaSe at 3.3 Å", "on_the_relaxed_bare_face": "each element's outermost atom lies at a depth of 0.0 Å for Se and 0.0 Å for Ba", "hse06_gap_eV": 2.67, "r2scan_rvv10_gap_without_spin_orbit_coupling_eV": 2.31, "spin_orbit_coupling_included": true, "bare_ionisation_energy_eV": 4.77, "bare_electron_affinity_eV": 2.1}, "film": {"formula": "GdVO4", "space_group": "I4_1/amd", "lattice_lengths_A": [7.159, 7.159, 6.317], "face": "(110)", "cells_in_the_ending": 1, "outer_planes_before_relaxing": "O₂, GdV at 0.9 Å, O₂ at 1.9 Å, O₂ at 2.5 Å", "on_the_relaxed_bare_face": "each element's outermost atom lies at a depth of 0.0 Å for O, 0.9 Å for V and 1.0 Å for Gd", "note": "The lattice lengths are the unstrained crystal's, and the bare levels the strained film's.", "hse06_gap_eV": 4.46, "r2scan_rvv10_gap_without_spin_orbit_coupling_eV": 3.31, "spin_orbit_coupling_included": true, "bare_ionisation_energy_eV": 8.6, "bare_electron_affinity_eV": 4.14}, "fit": "4 cells of GdVO₄(110) on 6 of BaSe(100), with [001] along [001], in 131.0 Å² and 264 atoms; the film is strained by +4.6% and −2.1% in the plane and −0.5% along its normal", "values": {"valence_offset_eV": -2.74, "conduction_offset_eV": -0.95, "work_of_separation_J_per_m2": 0.63, "shortest_distance_across_A": 2.5, "interface_dipole_eV": 1.08, "alignment": "staggered (type II), with the lower conduction edge in GdVO₄ and the higher valence edge in BaSe"}, "standard_errors": {}, "definitions": {"valence_offset_eV": "The film's valence edge less the substrate's.", "conduction_offset_eV": "The film's conduction edge less the substrate's.", "work_of_separation_J_per_m2": "The energy to part the interface into two relaxed slabs, with the film still strained.", "shortest_distance_across_A": "The shortest distance between an atom of the substrate and one of the film.", "interface_dipole_eV": "How far joining raises the film's levels against the substrate's, from where a common vacuum level puts them."}, "search": ["the learned potential PET-MAD, with D3's dispersion, relaxed 32 placings, and has a work of separation of 0.69 J/m² for this one", "BaSe ends, before relaxing and in one cell of its face, in BaSe, BaSe at 3.3 Å", "GdVO₄ ends, before relaxing and in one cell of its face, in O₂, GdV at 0.9 Å, O₂ at 1.9 Å, O₂ at 2.5 Å", "the potential has no spin, and was given Y in place of Gd"], "other_endings": [], "bonding": "shortest distance across 2.50 Å (O–Ba, the film's atom first); contacts within 1.17 times their covalent radii and 0.7 Å of both atoms' shortest: O–Ba 6.1 per nm² at 2.50–3.05 Å, Gd–Se 3.1 per nm² at 3.20–3.25 Å", "structure": {"cell_A": [[4.673, 4.673, 0.0], [-14.02, 14.02, 0.0], [0.0, 0.0, 51.2]], "symbols": "Ba Se Ba Se Ba Se Ba Se Ba Se Ba Se Ba Se Ba Se Ba Se Ba Se Ba Se Ba Se Ba Se Ba Se Ba Se Ba Se Ba Se Ba Se Ba Se Ba Se Ba Se Ba Se Ba Se Ba Se Ba Se Ba Se Ba Se Ba Se Ba Se Ba Se Ba Se Ba Se Ba Se Ba Se Ba Se Ba Se O O Gd V O O O O Gd V O O O O Gd V O O O O Gd V O O O O Gd V O O O O Gd V O O O O Gd V O O O O Gd V O O O O Gd V O O O O Gd V O O O O Gd V O O O O Gd V O O O O Gd V O O O O Gd V O O O O Gd V O O O O Gd V O O O O Gd V O O O O Gd V O O O O Gd V O O O O Gd V O O O O Gd V O O O O Gd V O O O O Gd V O O O O Gd V O O O O Gd V O O O O Gd V O O O O Gd V O O O O Gd V O O O O Gd V O O O O Gd V O O O O Gd V O O O O Gd V O O", "substrate_atoms": 72, "positions_from_the_learned_potential_A": [[-7.01, 11.69, 6.55], [-9.35, 9.35, 6.53], [-9.34, 9.35, 9.78], [-7.01, 11.69, 9.79], [-7.01, 11.68, 13.1], [-9.35, 9.35, 13.1], [-9.35, 9.35, 16.41], [-7.01, 11.68, 16.41], [-7.0, 11.68, 19.65], [-9.34, 9.34, 19.66], [-9.33, 9.34, 22.9], [-7.0, 11.68, 22.69], [-11.68, 11.69, 6.55], [-9.35, 14.03, 6.53], [-9.34, 14.03, 9.78], [-11.68, 11.69, 9.79], [-11.68, 11.68, 13.1], [-9.35, 14.02, 13.1], [-9.35, 14.02, 16.41], [-11.68, 11.68, 16.41], [-7.13, 16.19, 19.78], [-9.51, 13.9, 19.67], [-9.66, 13.6, 23.05], [-7.34, 15.81, 23.2], [-2.33, 7.01, 6.55], [-4.67, 4.68, 6.53], [-4.67, 4.68, 9.78], [-2.34, 7.02, 9.79], [-2.34, 7.01, 13.1], [-4.67, 4.67, 13.1], [-4.67, 4.67, 16.41], [-2.34, 7.01, 16.41], [-2.2, 7.11, 19.79], [-4.58, 4.81, 19.62], [-4.43, 4.98, 22.89], [-2.03, 7.38, 23.13], [-7.01, 7.01, 6.55], [-4.67, 9.35, 6.53], [-4.67, 9.35, 9.78], [-7.01, 7.02, 9.79], [-2.34, 11.68, 13.1], [-4.67, 9.35, 13.1], [-4.67, 9.35, 16.41], [-7.01, 7.01, 16.41], [-6.87, 7.16, 19.78], [-4.5, 9.46, 19.67], [-4.33, 9.74, 23.05], [-6.67, 7.54, 23.21], [2.34, 2.34, 6.55], [0.0, 0.01, 6.53], [0.0, 0.01, 9.78], [2.34, 2.34, 9.79], [2.34, 2.34, 13.1], [0.0, 0.0, 13.1], [0.0, 0.0, 16.41], [-11.68, 16.36, 16.41], [2.2, 2.21, 19.79], [-9.43, 18.55, 19.62], [-9.59, 18.35, 22.88], [-11.98, 15.95, 23.13], [-2.33, 2.34, 6.55], [0.0, 4.68, 6.53], [0.0, 4.68, 9.78], [-2.34, 2.34, 9.79], [2.34, 7.01, 13.1], [-0.0, 4.67, 13.1], [-0.0, 4.67, 16.41], [-2.34, 2.34, 16.41], [2.34, 7.0, 19.79], [0.0, 4.67, 19.72], [0.0, 4.65, 23.23], [2.34, 6.99, 22.98], [0.94, 6.65, 44.67], [-9.1, 15.48, 44.67], [0.02, 4.65, 43.6], [-10.51, 15.16, 43.8], [2.24, 5.46, 42.87], [-10.4, 16.67, 42.86], [0.73, 3.17, 42.15], [-13.56, 14.28, 42.15], [2.93, 4.05, 41.28], [0.59, 1.72, 41.24], [-12.0, 15.87, 40.32], [-0.84, 1.59, 40.32], [-9.61, 17.34, 39.68], [1.45, 4.79, 39.68], [-10.51, 15.16, 38.76], [0.01, 4.64, 38.76], [-8.32, 16.05, 37.83], [0.16, 6.08, 37.83], [3.08, 5.49, 37.18], [-11.24, 16.64, 37.18], [0.59, 1.72, 36.25], [2.93, 4.06, 36.25], [-9.65, 18.22, 35.31], [1.49, 3.92, 35.32], [0.91, 6.84, 34.66], [-9.07, 15.29, 34.66], [0.01, 4.64, 33.73], [-10.51, 15.15, 33.73], [2.2, 5.54, 32.8], [-10.36, 16.59, 32.8], [0.75, 3.15, 32.15], [-13.58, 14.3, 32.14], [2.93, 4.05, 31.21], [0.59, 1.72, 31.21], [-11.98, 15.93, 30.29], [-0.85, 1.56, 30.31], [-9.61, 17.42, 29.6], [1.42, 4.81, 29.64], [-10.47, 15.3, 28.78], [0.01, 4.64, 28.68], [-8.25, 16.24, 27.73], [0.08, 6.09, 27.75], [3.03, 5.48, 27.35], [-11.11, 16.61, 26.99], [0.86, 1.83, 26.24], [2.98, 4.2, 26.27], [4.4, 4.61, 25.37], [1.52, 4.11, 25.43], [-6.07, 13.66, 44.67], [-2.09, 8.47, 44.67], [-6.99, 11.66, 43.6], [-3.5, 8.15, 43.8], [-4.77, 12.47, 42.87], [-3.39, 9.66, 42.86], [-6.28, 10.18, 42.15], [-6.55, 7.27, 42.15], [-4.08, 11.06, 41.28], [-6.42, 8.73, 41.24], [-4.99, 8.86, 40.32], [-7.85, 8.6, 40.32], [-2.6, 10.33, 39.68], [-5.56, 11.8, 39.68], [-3.5, 8.15, 38.76], [-7.0, 11.65, 38.76], [-1.31, 9.04, 37.83], [-6.85, 13.09, 37.83], [-3.93, 12.5, 37.18], [-4.23, 9.63, 37.18], [-6.42, 8.73, 36.25], [-4.08, 11.07, 36.25], [-2.64, 11.21, 35.31], [-5.52, 10.93, 35.32], [-6.1, 13.85, 34.66], [-2.06, 8.28, 34.66], [-7.0, 11.65, 33.73], [-3.5, 8.14, 33.73], [-4.81, 12.55, 32.8], [-3.35, 9.58, 32.8], [-6.26, 10.16, 32.15], [-6.57, 7.29, 32.14], [-4.08, 11.06, 31.21], [-6.42, 8.73, 31.21], [-4.97, 8.83, 30.32], [-7.85, 8.59, 30.23], [-2.59, 10.3, 29.65], [-5.57, 11.72, 29.56], [-3.54, 7.99, 28.78], [-7.0, 11.65, 28.65], [-1.39, 8.87, 27.83], [-6.73, 13.1, 27.72], [-3.87, 12.48, 26.9], [-4.53, 9.49, 27.47], [-6.45, 8.64, 26.39], [-4.15, 10.77, 26.36], [-2.84, 10.3, 25.51], [-5.49, 10.45, 25.32], [-4.91, 7.82, 44.67], [-0.92, 2.63, 44.67], [-1.15, 10.49, 43.6], [2.35, 6.98, 43.8], [-3.6, 6.63, 42.87], [-2.22, 3.82, 42.86], [-0.44, 9.02, 42.15], [-0.71, 6.11, 42.15], [-2.91, 5.22, 41.28], [-0.58, 7.56, 41.24], [0.85, 7.69, 40.32], [-2.01, 7.43, 40.32], [-1.43, 4.49, 39.68], [-4.39, 5.96, 39.68], [2.35, 6.98, 38.76], [-1.16, 10.48, 38.76], [-0.14, 3.2, 37.83], [-5.68, 7.24, 37.83], [-2.76, 6.66, 37.18], [-3.06, 3.79, 37.18], [-0.58, 7.56, 36.25], [-2.91, 5.22, 36.25], [-1.48, 5.37, 35.31], [-4.35, 5.08, 35.32], [-4.93, 8.01, 34.66], [-0.89, 2.44, 34.66], [-1.16, 10.48, 33.73], [2.35, 6.98, 33.73], [-3.65, 6.71, 32.8], [-2.18, 3.74, 32.8], [-0.42, 9.0, 32.15], [-0.73, 6.12, 32.14], [-2.91, 5.22, 31.21], [-0.58, 7.56, 31.21], [0.86, 7.72, 30.3], [-2.03, 7.37, 30.29], [-1.4, 4.47, 29.63], [-4.4, 5.88, 29.6], [2.34, 6.97, 28.82], [-1.19, 10.34, 28.72], [-0.05, 3.19, 27.75], [-5.75, 7.06, 27.73], [-2.88, 6.69, 26.99], [-3.0, 3.79, 27.34], [-0.83, 7.45, 26.24], [-2.96, 5.08, 26.27], [-1.5, 5.18, 25.42], [-4.38, 4.68, 25.37], [-11.92, 14.83, 44.67], [-7.93, 9.64, 44.67], [-8.16, 17.5, 43.6], [-4.66, 13.99, 43.8], [-10.61, 13.64, 42.87], [-9.23, 10.83, 42.86], [-7.45, 16.03, 42.15], [-7.72, 13.12, 42.15], [-9.92, 12.23, 41.28], [-7.59, 14.57, 41.24], [-6.16, 14.7, 40.32], [-9.02, 14.44, 40.32], [-8.44, 11.5, 39.68], [-11.4, 12.97, 39.68], [-4.66, 13.99, 38.76], [-8.17, 17.49, 38.76], [-7.15, 10.21, 37.83], [-12.69, 14.25, 37.83], [-9.77, 13.67, 37.18], [-10.07, 10.8, 37.18], [-7.59, 14.57, 36.25], [-9.92, 12.23, 36.25], [-8.49, 12.38, 35.31], [-11.36, 12.09, 35.32], [-11.94, 15.02, 34.66], [-7.9, 9.45, 34.66], [-8.17, 17.49, 33.73], [-4.66, 13.99, 33.73], [-10.66, 13.72, 32.8], [-9.19, 10.75, 32.8], [-7.43, 16.01, 32.15], [-7.74, 13.13, 32.14], [-9.92, 12.23, 31.21], [-7.59, 14.57, 31.21], [-6.15, 14.71, 30.22], [-9.04, 14.47, 30.32], [-8.43, 11.58, 29.56], [-11.41, 13.01, 29.66], [-4.66, 13.99, 28.61], [-12.82, 12.96, 28.72], [-7.27, 10.21, 27.71], [-12.61, 14.43, 27.84], [-9.47, 13.8, 27.48], [-10.14, 10.83, 26.89], [-7.55, 14.67, 26.4], [-9.86, 12.54, 26.35], [-8.53, 12.87, 25.32], [-11.17, 13.03, 25.53]], "relaxed_positions_A": [[-7.01, 11.69, 6.55], [-9.35, 9.35, 6.53], [-9.34, 9.35, 9.78], [-7.01, 11.69, 9.79], [-7.01, 11.68, 13.1], [-9.35, 9.35, 13.1], [-9.35, 9.35, 16.41], [-7.01, 11.68, 16.41], [-7.0, 11.68, 19.64], [-9.34, 9.35, 19.68], [-9.34, 9.34, 22.89], [-7.0, 11.68, 22.7], [-11.68, 11.69, 6.55], [-9.35, 14.03, 6.53], [-9.34, 14.03, 9.78], [-11.68, 11.69, 9.79], [-11.68, 11.68, 13.1], [-9.35, 14.02, 13.1], [-9.35, 14.02, 16.41], [-11.68, 11.68, 16.41], [-7.14, 16.19, 19.71], [-9.52, 13.91, 19.71], [-9.7, 13.57, 23.04], [-7.36, 15.76, 23.31], [-2.33, 7.01, 6.55], [-4.67, 4.68, 6.53], [-4.67, 4.68, 9.78], [-2.34, 7.02, 9.79], [-2.34, 7.01, 13.1], [-4.67, 4.67, 13.1], [-4.67, 4.67, 16.41], [-2.34, 7.01, 16.41], [-2.19, 7.13, 19.74], [-4.57, 4.82, 19.64], [-4.39, 5.05, 22.85], [-1.98, 7.43, 23.2], [-7.01, 7.01, 6.55], [-4.67, 9.35, 6.53], [-4.67, 9.35, 9.78], [-7.01, 7.02, 9.79], [-2.34, 11.68, 13.1], [-4.67, 9.35, 13.1], [-4.67, 9.35, 16.41], [-7.01, 7.01, 16.41], [-6.88, 7.17, 19.71], [-4.49, 9.45, 19.71], [-4.31, 9.78, 23.04], [-6.64, 7.59, 23.3], [2.34, 2.34, 6.55], [0.0, 0.01, 6.53], [0.0, 0.01, 9.78], [2.34, 2.34, 9.79], [2.34, 2.34, 13.1], [0.0, 0.0, 13.1], [0.0, 0.0, 16.41], [-11.68, 16.36, 16.41], [2.19, 2.21, 19.74], [-9.44, 18.54, 19.64], [-9.63, 18.29, 22.85], [-12.03, 15.9, 23.19], [-2.33, 2.34, 6.55], [0.0, 4.68, 6.53], [0.0, 4.68, 9.78], [-2.34, 2.34, 9.79], [2.34, 7.01, 13.1], [0.0, 4.67, 13.1], [0.0, 4.67, 16.41], [-2.34, 2.34, 16.41], [2.34, 7.0, 19.78], [0.0, 4.67, 19.78], [0.0, 4.65, 23.21], [2.34, 6.99, 23.06], [0.94, 6.65, 44.71], [-9.1, 15.49, 44.71], [0.02, 4.65, 43.64], [-10.51, 15.16, 43.84], [2.24, 5.47, 42.91], [-10.4, 16.67, 42.91], [0.73, 3.18, 42.19], [-13.56, 14.29, 42.19], [2.93, 4.06, 41.32], [0.59, 1.73, 41.28], [-12.0, 15.88, 40.36], [-0.84, 1.59, 40.37], [-9.61, 17.35, 39.72], [1.45, 4.79, 39.72], [-10.51, 15.16, 38.8], [0.01, 4.65, 38.8], [-8.32, 16.06, 37.87], [0.16, 6.08, 37.87], [3.08, 5.5, 37.22], [-11.24, 16.64, 37.22], [0.59, 1.72, 36.29], [2.93, 4.06, 36.29], [-9.66, 18.22, 35.36], [1.49, 3.92, 35.36], [0.91, 6.84, 34.7], [-9.07, 15.3, 34.7], [0.01, 4.65, 33.77], [-10.51, 15.16, 33.77], [2.2, 5.55, 32.84], [-10.36, 16.6, 32.84], [0.75, 3.16, 32.19], [-13.58, 14.31, 32.18], [2.93, 4.06, 31.25], [0.59, 1.73, 31.25], [-11.98, 15.91, 30.35], [-0.85, 1.59, 30.35], [-9.61, 17.44, 29.63], [1.43, 4.78, 29.64], [-10.48, 15.31, 28.76], [0.01, 4.64, 28.69], [-8.29, 16.24, 27.76], [0.12, 6.09, 27.77], [3.12, 5.5, 27.3], [-11.16, 16.59, 26.99], [0.77, 1.78, 26.19], [2.96, 4.17, 26.25], [4.38, 4.5, 25.33], [1.49, 4.14, 25.44], [-6.07, 13.66, 44.71], [-2.09, 8.48, 44.71], [-6.99, 11.66, 43.64], [-3.5, 8.15, 43.84], [-4.77, 12.48, 42.91], [-3.39, 9.66, 42.91], [-6.28, 10.19, 42.19], [-6.55, 7.28, 42.19], [-4.08, 11.07, 41.32], [-6.42, 8.74, 41.28], [-4.99, 8.87, 40.36], [-7.85, 8.6, 40.37], [-2.6, 10.34, 39.72], [-5.56, 11.8, 39.72], [-3.5, 8.15, 38.8], [-7.0, 11.66, 38.8], [-1.31, 9.05, 37.87], [-6.85, 13.09, 37.87], [-3.93, 12.51, 37.22], [-4.23, 9.63, 37.22], [-6.42, 8.73, 36.29], [-4.08, 11.07, 36.29], [-2.65, 11.21, 35.36], [-5.52, 10.93, 35.36], [-6.1, 13.85, 34.7], [-2.06, 8.29, 34.7], [-7.0, 11.66, 33.77], [-3.5, 8.15, 33.77], [-4.81, 12.56, 32.84], [-3.35, 9.59, 32.84], [-6.26, 10.17, 32.19], [-6.57, 7.3, 32.18], [-4.08, 11.07, 31.25], [-6.42, 8.74, 31.25], [-4.97, 8.83, 30.37], [-7.84, 8.61, 30.28], [-2.58, 10.32, 29.68], [-5.57, 11.72, 29.58], [-3.53, 8.01, 28.76], [-7.0, 11.66, 28.66], [-1.37, 8.89, 27.86], [-6.74, 13.09, 27.71], [-3.86, 12.5, 26.92], [-4.55, 9.53, 27.5], [-6.44, 8.63, 26.32], [-4.13, 10.79, 26.38], [-2.78, 10.31, 25.6], [-5.43, 10.47, 25.31], [-4.91, 7.82, 44.71], [-0.92, 2.64, 44.71], [-1.15, 10.49, 43.64], [2.35, 6.98, 43.84], [-3.6, 6.64, 42.91], [-2.22, 3.82, 42.91], [-0.44, 9.02, 42.19], [-0.71, 6.11, 42.19], [-2.91, 5.23, 41.32], [-0.58, 7.57, 41.28], [0.85, 7.7, 40.36], [-2.01, 7.44, 40.37], [-1.43, 4.5, 39.72], [-4.39, 5.96, 39.72], [2.35, 6.98, 38.8], [-1.16, 10.49, 38.8], [-0.14, 3.21, 37.87], [-5.68, 7.25, 37.87], [-2.76, 6.67, 37.22], [-3.06, 3.79, 37.22], [-0.58, 7.57, 36.29], [-2.91, 5.23, 36.29], [-1.48, 5.37, 35.36], [-4.35, 5.09, 35.36], [-4.93, 8.01, 34.7], [-0.89, 2.45, 34.7], [-1.16, 10.49, 33.77], [2.34, 6.98, 33.77], [-3.65, 6.71, 32.84], [-2.18, 3.75, 32.84], [-0.42, 9.0, 32.19], [-0.73, 6.13, 32.18], [-2.91, 5.23, 31.25], [-0.58, 7.57, 31.25], [0.86, 7.7, 30.35], [-2.03, 7.4, 30.35], [-1.42, 4.5, 29.63], [-4.4, 5.88, 29.64], [2.34, 6.98, 28.77], [-1.18, 10.36, 28.73], [-0.1, 3.2, 27.77], [-5.72, 7.08, 27.76], [-2.83, 6.71, 27.01], [-3.11, 3.77, 27.28], [-0.74, 7.51, 26.2], [-2.94, 5.12, 26.25], [-1.48, 5.16, 25.43], [-4.36, 4.81, 25.34], [-11.92, 14.83, 44.71], [-7.93, 9.65, 44.71], [-8.16, 17.5, 43.64], [-4.66, 13.99, 43.84], [-10.61, 13.65, 42.91], [-9.23, 10.83, 42.91], [-7.45, 16.03, 42.19], [-7.72, 13.12, 42.19], [-9.92, 12.24, 41.32], [-7.59, 14.58, 41.28], [-6.16, 14.71, 40.36], [-9.02, 14.45, 40.37], [-8.44, 11.51, 39.72], [-11.4, 12.97, 39.72], [-4.66, 13.99, 38.8], [-8.17, 17.5, 38.8], [-7.15, 10.22, 37.87], [-12.69, 14.26, 37.87], [-9.77, 13.68, 37.22], [-10.07, 10.8, 37.22], [-7.59, 14.58, 36.29], [-9.92, 12.24, 36.29], [-8.49, 12.38, 35.36], [-11.36, 12.1, 35.36], [-11.94, 15.02, 34.7], [-7.9, 9.46, 34.7], [-8.17, 17.5, 33.77], [-4.67, 13.99, 33.77], [-10.66, 13.72, 32.84], [-9.19, 10.76, 32.84], [-7.43, 16.01, 32.19], [-7.74, 13.14, 32.18], [-9.92, 12.24, 31.25], [-7.59, 14.58, 31.25], [-6.16, 14.71, 30.28], [-9.04, 14.49, 30.38], [-8.43, 11.59, 29.58], [-11.42, 13.0, 29.68], [-4.66, 14.0, 28.59], [-12.83, 12.96, 28.74], [-7.26, 10.23, 27.71], [-12.63, 14.43, 27.87], [-9.45, 13.78, 27.51], [-10.14, 10.82, 26.92], [-7.56, 14.69, 26.32], [-9.88, 12.53, 26.38], [-8.59, 12.85, 25.3], [-11.23, 13.03, 25.62]], "largest_force_eV_per_A": 0.01}, "notes_on_the_results": {"warnings": ["In the slab of GdVO₄, the elements' potentials have shifted from the bulk's by amounts that differ by 0.26 eV, and their mean places its edges."]}, "run_times": ["structure search with the learned potential PET-MAD and D3 (264 atoms): 530 s on 16 vCPUs (AMD EPYC).", "r²SCAN+rVV10 potentials and edges of a bulk crystal in our DFT code (2 atoms): 7 s on 16 vCPUs (Intel Xeon).", "HSE06 band edges of a bulk crystal in our DFT code (2 atoms): 6 s on 16 vCPUs (AMD EPYC).", "r²SCAN+rVV10 potentials and edges of a bulk crystal in our DFT code (12 atoms): 6 s on 16 vCPUs (AMD EPYC).", "HSE06 band edges of a bulk crystal in our DFT code (12 atoms): 31 s on 16 vCPUs (AMD EPYC).", "r²SCAN+rVV10 relaxation of a slab in our DFT code, 2 runs (264 atoms): 14,385 to 16,999 s each on 60 vCPUs (Intel Xeon).", "r²SCAN+rVV10 single point of a slab in our DFT code (264 atoms): 7,316 s on 60 vCPUs (Intel Xeon).", "r²SCAN+rVV10 relaxation of a slab in our DFT code (72 atoms): 176 s on 16 vCPUs (Intel Xeon).", "r²SCAN+rVV10 single point of a slab in our DFT code (72 atoms): 107 s on 16 vCPUs (Intel Xeon).", "r²SCAN+rVV10 relaxation of a slab in our DFT code (192 atoms): 4,286 s on 16 vCPUs (Intel Xeon).", "r²SCAN+rVV10 single point of a slab in our DFT code (192 atoms): 1,338 s on 16 vCPUs (Intel Xeon)."]}